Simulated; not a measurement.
{"property": "nucleation of a metal on a surface: a small cluster, flat against heaped", "metal": "Ir", "atoms": 2, "substrate": "bare IrO₂(110)", "series": ["Ir clusters on bare IrO₂(110), by the number of atoms", "Clusters of 2 atoms on bare IrO₂(110), by the metal", "Clusters of 2 Ir atoms, by the substrate"], "slab": "The slab was cut from the bulk crystal, with 3 trilayers. The lowest is held at the bulk's places. Its cell has 108 atoms. This thin slab shears by about 0.2 Å across its rows, which a thick one may not.", "method": "Plane-wave PAW DFT, with a dipole correction, a 3×3 k-mesh and 0.15 eV of Gaussian smearing, from which the energies are extrapolated to none. r²SCAN+rVV10 (cutoff 570 eV) chose the structures. RPBE (510 eV) and PBEsol (510 eV) relaxed those again wherever they give a value, with no wider search. All are on r²SCAN+rVV10's lattice. In the DFT code each final energy had a search for lower electronic states with collinear spins, which doesn't try every magnetic order. There is no spin–orbit, zero-point or thermal term, and no vibrations were calculated. The free atom is in each method's lowest state, which needn't be the real atom's.", "search": "The learned potentials PET-MAD-S v1.6.0 and PET-OMat-S v1.0.0 (with D3) and a third one relaxed 350 random, grown and altered starts, and any that split or came within 4.3 Å of its periodic image was dropped. r²SCAN+rVV10 at 450 eV on a 2×2 k-mesh shifted off Γ began to relax 17 of their low structures, and went on with 5, of which 2 had the full settings. A potential also chose some of the relaxations' steps, but every structure here ends on DFT's own forces (at most 0.06 eV/Å, or 0.08 in the other relaxed methods).", "definitions": "A cluster is heaped if an atom sits on top of others, or stands over 1.2 Å above one and clearly further from the slab, so an upright one counts. Any other is called flat, and can be tilted, puckered or even three-dimensional. Either may be a saddle. One under which a bond of the slab has parted counts apart, as reacted. Reactions, alloying and defects weren't searched for. But for their difference, the energies are of the lower of flat and heaped, and a positive binding is a gain.", "known_errors": "This method missed our own marks against measurements. In r²SCAN+rVV10, dimers' binding on metals had a median error of 47% (0.09 eV; always guessing the measured median gives 34%), too strong in 6 of 14, with the right sign in 10 of 11 changes over 0.1 eV. Lone atoms' binding, nearly all on metals, had a median error of 26% (0.53 eV; always guessing the measured median gives 15%), too strong in 21 of 26, with the right sign in 48 of 62 changes over 0.1 eV. Whether the flat cluster of six is the lower gave the observed wetting in 50 of 59 pairs, and wrongly said 'wets' in 9 and 'does not wet' in 0, while guessing that metals alone are wetted gets 50. No nitride, silica or passivated face was among these. A search of twice the effort from another seed, on 25 random pairs of this sort, ended over 0.1 eV lower for 8 of 129 structures and as much higher for 1 (by at most 1.2 eV, or 11% of that one's binding against free atoms). It found 6 forms that the first hadn't, and missed 3. With a denser mesh (and a metal one layer thicker) or a wider sheet, the binding per atom of 12 clusters of four against free atoms moved by at most 0.09 eV (2%). Heaped less flat moved by at most 0.11 eV (10% of its mean size), but for one case whose new search missed the lowest heap, by 2.0 eV.", "doubts": ["Some of these results are doubtful; see the notes after them."], "energies_eV": {"heaped less flat, for the whole cluster (positive if flat is lower)": {"r²SCAN+rVV10": 2.33, "RPBE": 1.44, "PBEsol": 2.07}, "binding per atom, against lone adatoms": {"r²SCAN+rVV10": 0.99, "RPBE": 0.97, "PBEsol": 1.16}, "binding of the last atom, against a lone adatom": {"r²SCAN+rVV10": 1.98, "RPBE": 1.95, "PBEsol": 2.33}, "energy per atom over the bulk metal": {"r²SCAN+rVV10": 2.19, "RPBE": 2.1, "PBEsol": 2.49}, "binding per atom, against free atoms": {"r²SCAN+rVV10": 5.39, "RPBE": 4.42, "PBEsol": 5.89}}, "agreement_on_the_sign": {"heaped less flat, for the whole cluster (positive if flat is lower)": "all 3 methods agree", "binding per atom, against lone adatoms": "all 3 methods agree"}, "structures_in_r²SCAN+rVV10": {"surface_cell_ang": [[11.4, 0.0], [-4.37, 10.52]], "flat": {"shape": "a line", "raised_atoms": 0, "distances_between_neighbours_ang": [2.41], "each_atom's_nearest_in_the_slab_ang": ["O 1.93", "O 1.93"], "heights_over_the_clean_slab's_highest_atom_but_H_ang": [0.92, 0.92], "largest_move_of_a_slab_atom_but_H_ang": 0.46, "bader_charge_e": 0.87, "atoms'_Hirshfeld_moments_muB": [0.4, 0.4], "moment_of_the_cell_muB": 1.5, "work_function_eV": 5.37, "binding_within_the_cluster_lifted_off_and_frozen_eV": 3.66, "binding_of_that_frozen_cluster_to_the_slab_eV": 7.12, "distance_to_its_periodic_image_ang": 9.5, "atoms_from_its_middle_ang": ["Ir 1.01 -0.66 0.00", "Ir -1.01 0.66 0.00"], "nearest_slab_atoms_ang": ["O -2.24 -0.58 -0.81", "O 0.32 -2.28 -0.80", "Ir 1.96 0.14 -2.11", "Ir -0.63 1.87 -2.10", "O 0.01 0.02 -2.57", "O 2.66 -1.74 -2.17", "O -2.64 1.80 -2.17", "Ir -1.08 -1.60 -2.15", "O 1.35 2.03 -2.04"]}, "heaped": {"shape": "a line", "raised_atoms": 1, "distances_between_neighbours_ang": [2.23], "each_atom's_nearest_in_the_slab_ang": ["Ir 3.77", "O 2.05, O 2.15"], "heights_over_the_clean_slab's_highest_atom_but_H_ang": [2.39, 0.65], "largest_move_of_a_slab_atom_but_H_ang": 0.24, "bader_charge_e": 0.62, "atoms'_Hirshfeld_moments_muB": [1.7, 0.5], "moment_of_the_cell_muB": 1.1, "work_function_eV": 5.32, "binding_within_the_cluster_lifted_off_and_frozen_eV": 4.09, "binding_of_that_frozen_cluster_to_the_slab_eV": 4.36, "distance_to_its_periodic_image_ang": 10.8, "atoms_from_its_middle_ang": ["Ir 0.35 0.60 0.87", "Ir -0.35 -0.60 -0.87"], "nearest_slab_atoms_ang": ["O -2.11 -1.50 -1.42", "O 0.08 -0.92 -2.95", "Ir -0.54 1.02 -2.76", "Ir -0.99 -2.60 -2.72", "O 0.35 -3.38 -1.52", "Ir 2.07 -0.75 -2.72", "O 1.44 1.15 -2.71", "O -2.53 0.90 -2.75"]}}, "lone_adatom": {"binding_against_the_free_atom_eV": {"r²SCAN+rVV10": 4.4, "RPBE": 3.45, "PBEsol": 4.73}, "in_r²SCAN+rVV10": {"each_atom's_nearest_in_the_slab_ang": ["O 1.91"], "heights_over_the_clean_slab's_highest_atom_but_H_ang": [0.95], "largest_move_of_a_slab_atom_but_H_ang": 0.56, "bader_charge_e": 0.43, "atoms'_Hirshfeld_moments_muB": [1.2], "moment_of_the_cell_muB": 0.1, "work_function_eV": 5.6}}, "free_atom's_unpaired_electrons": {"r²SCAN+rVV10": 3.0, "RPBE": 3.0, "PBEsol": 3.0}, "bulk_metal_cohesive_energy_eV": {"r²SCAN+rVV10": 7.58, "RPBE": 6.53, "PBEsol": 8.38}, "clean_slab_in_r²SCAN+rVV10": {"work_function_eV": 6.09}, "notes_on_the_results": {"doubts": ["Under the lone adatom, a slab atom over 4.5 Å away moved by 0.6 Å, so its energy may include a change of the surface itself."]}, "run_times": ["relaxations with a learned potential, and not DFT, 6 runs (109 to 110 atoms): 1 to 16 s each on one shared H100.", "search for a cluster's structures on the learned potential PET-MAD-S v1.6.0, 2 runs (109 to 110 atoms): 249 to 783 s each on 8 vCPUs (AMD EPYC, Intel Xeon).", "search for a cluster's structures on the learned potential PET-OMat-S v1.0.0, 2 runs (109 to 110 atoms): 264 to 843 s each on 8 vCPUs (AMD EPYC).", "r²SCAN+rVV10 points of a first look at a cluster, in the DFT code, 14 runs (109 to 110 atoms): 166 to 544 s each on 16 vCPUs (AMD EPYC, AMD EPYC 9755, Intel Xeon, Intel Xeon 6975P-C).", "r²SCAN+rVV10 points of a first look at a cluster (first steps chosen on PET-MAD-S v1.6.0, corrected to them), in the DFT code, 7 runs (109 to 110 atoms): 268 to 1,068 s each on 16 vCPUs (AMD EPYC, AMD EPYC 9755, Intel Xeon).", "r²SCAN+rVV10 points of a first look at a cluster (first steps chosen on PET-OMat-S v1.0.0, corrected to them), in the DFT code, 4 runs (109 to 110 atoms): 196 to 375 s each on 16 vCPUs (AMD EPYC, Intel Xeon).", "r²SCAN+rVV10 points that relax a cluster (first steps chosen on PET-OMat-S v1.0.0, corrected to them), in the DFT code, 3 runs (109 to 110 atoms): 299 to 1,711 s each on 16 vCPUs (AMD EPYC, Intel Xeon).", "r²SCAN+rVV10 points that relax a cluster (first steps chosen on PET-MAD-S v1.6.0, corrected to them), in the DFT code, 3 runs (110 atoms): 773 to 3,109 s each on 16 vCPUs (AMD EPYC, AMD EPYC 9755).", "r²SCAN+rVV10 points that relax a cluster, with the search for lower states (first steps chosen on PET-MAD-S v1.6.0, corrected to them), in the DFT code, 2 runs (110 atoms): 1,448 to 2,393 s each on 32 vCPUs (Intel Xeon).", "RPBE points that relax a cluster, with the search for lower states (first steps chosen on PET-MAD-S v1.6.0, corrected to them), in the DFT code, 2 runs (110 atoms): 1,322 to 1,760 s each on 32 vCPUs (AMD EPYC, Intel Xeon).", "PBEsol points that relax a cluster, with the search for lower states (first steps chosen on PET-MAD-S v1.6.0, corrected to them), in the DFT code, 2 runs (110 atoms): 747 to 849 s each on 32 vCPUs (AMD EPYC, Intel Xeon).", "r²SCAN+rVV10 single points of a cluster lifted off its slab, with the search for lower states, in the DFT code, 2 runs (2 atoms): 179 to 303 s each on 8 vCPUs (AMD EPYC, Intel Xeon).", "r²SCAN+rVV10 relaxation of a clean slab (108 atoms): 4,514 s on 16 vCPUs (AMD EPYC 9755).", "test of whether clusters break a slab's bonds, on the learned potential PET-MAD-S v1.6.0 (112 atoms): 384 s on 4 vCPUs (AMD EPYC).", "test of whether clusters break a slab's bonds, on the learned potential PET-OMat-S v1.0.0 (112 atoms): 293 s on 4 vCPUs (AMD EPYC).", "drawing of a cluster's random starts, 14 runs (109 to 114 atoms): 3 to 5 s each on 4 vCPUs (AMD EPYC, Intel Xeon).", "r²SCAN+rVV10 points that relax a cluster, in the DFT code (109 atoms): 373 s on 16 vCPUs (AMD EPYC).", "r²SCAN+rVV10 points that relax a cluster, with the search for lower states (first steps chosen on PET-OMat-S v1.0.0, corrected to them), in the DFT code (109 atoms): 2,220 s on 32 vCPUs (AMD EPYC 9755).", "RPBE relaxation of a clean slab, 2 runs (108 atoms): 358 to 567 s each on 16 vCPUs (AMD EPYC, Intel Xeon).", "RPBE points that relax a cluster, with the search for lower states (first steps chosen on PET-OMat-S v1.0.0, corrected to them), in the DFT code (109 atoms): 546 s on 32 vCPUs (AMD EPYC 9755).", "PBEsol relaxation of a clean slab, 2 runs (108 atoms): 120 to 948 s each on 16 vCPUs (Intel Xeon, Intel Xeon 6975P-C).", "PBEsol points that relax a cluster, with the search for lower states (first steps chosen on PET-OMat-S v1.0.0, corrected to them), in the DFT code (109 atoms): 504 s on 32 vCPUs (AMD EPYC 9755).", "r²SCAN+rVV10 single point of a clean slab, with the search for lower states, in the DFT code (108 atoms): 3,350 s on 16 vCPUs (Intel Xeon).", "r²SCAN+rVV10 states of a free atom in the DFT code (1 atoms): 242 s on 8 vCPUs (AMD EPYC).", "r²SCAN+rVV10 relaxation of a bulk metal in the DFT code (1 atoms): 12 s on 8 vCPUs (AMD EPYC).", "RPBE single point of a clean slab, with the search for lower states, in the DFT code (108 atoms): 561 s on 16 vCPUs (AMD EPYC).", "RPBE states of a free atom in the DFT code (1 atoms): 68 s on 8 vCPUs (AMD EPYC).", "RPBE relaxation of a bulk metal in the DFT code (1 atoms): 8 s on 8 vCPUs (AMD EPYC).", "PBEsol single point of a clean slab, with the search for lower states, in the DFT code (108 atoms): 1,038 s on 16 vCPUs (Intel Xeon Platinum 8488C).", "PBEsol states of a free atom in the DFT code (1 atoms): 33 s on 8 vCPUs (AMD EPYC).", "PBEsol relaxation of a bulk metal in the DFT code (1 atoms): 8 s on 8 vCPUs (AMD EPYC)."]}